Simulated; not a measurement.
{"material": "Pm-3m Ni₃Ge(110) on P-4m2 CdZnTe₂(112) [zincblende (110)]", "family": "metals on semiconductors and insulators", "design": {"substrate": "CdZnTe2", "film": "Ni3Ge", "fit": 1}, "method": "One abrupt interface between two stoichiometric slabs in vacuum, at 0 K, with the film strained to the substrate. Indices are on the axes of each space group's standard setting. Each crystal was relaxed beforehand in r²SCAN+rVV10 in VASP. The learned potential PET-MAD ranked its faces and endings, and with D3 chose the arrangement, and but for magnetic metals and some other magnets set the film's thinning and inner displacements and each slab's far face, which DFT holds as they are. r²SCAN+rVV10 in our DFT code (PAW, 480 eV, dipole correction) relaxed up to 6 Å on each side of the interface, and the same atoms of each slab alone, for up to three pairs of endings. The values are those of the pair with the highest work of separation less the cost of its two cuts, which is the potential's less what the bare slabs gain in DFT. Band edges are those of the unstrained bulk crystals in HSE06, plus any spin–orbit shift from r²SCAN in VASP, lined up by the atoms' potentials in each slab's middle, and followed to the interface along any field there.", "check_against_measurements": {"summary": "The barriers were compared with published measurements on 249 pairs, whatever face was measured and with a pair's two barriers related by its measured gap, and were 0.45 eV off for electrons and 0.53 for holes (root mean square), with the largest misses on wide gaps. Their differences between two substrates under one metal beat predicting none, though for electrons only narrowly without the gaps of over 5 eV, but those between two metals on one substrate didn't: they were 0.44 eV off against 0.38, though 70% of those measured at 0.2 eV or more had the right sign. The works were compared with those of 62 pairs, mostly from liquid drops on ceramics or glass and then raised by 28% (the median by which the solid metals' calculated surface energies exceed their liquids' measured surface tensions), and were 0.76 J/m² too high on average, most of all on nitrides, SiC and diamond, and their differences were worse than predicting none (1.04 against 0.54 J/m²). The dipole is unchecked. Where two metals' barriers were calculated to differ by 0.65 eV or more, the measured difference was typically a third of that, so a ranking of metals is the calculation's, and may not hold in real contacts. The 25 electron barriers that were calculated at 0.6 eV or less, with 1.5 eV or more for holes, were 0.5 eV too low on average. About a fifth of the library was added after this comparison: most of its magnets, ordered alloys and semimetals, every crystal of over 24 atoms, and those with Pr, Nd or a noble gas. Eleven electron barriers with those metals, seven of them Cr's, were then 0.77 eV off, or 0.43 without Cr on BN, which was 2.2 eV too low. Three more were stopped unfinished.", "properties": {"electron barrier": {"bar": "missed, with an error in a change of substrate of 0.63 eV, against a bar of 0.40 and 1.31 for predicting no change", "least_change_taken_as_resolved": "0.65 eV"}, "hole barrier": {"bar": "missed, with an error in a change of substrate of 0.80 eV, against a bar of 0.40 and 1.71 for predicting no change", "least_change_taken_as_resolved": "0.8 eV"}}, "failed": {"a barrier's change between two metals on one substrate": "an error of 0.44 eV, against a bar of 0.40 and 0.38 for predicting no change", "work of separation": "an error in a change of 1.04 J/m², against a bar of 0.45 and 0.54 for predicting no change"}}, "known_limit": "Against measurements of liquid metals on crystals with a gap, this method's works of separation did worse than predicting no change. They are those of ideal, clean faces, and can be many times the measured ones, above all on diamond, SiC and nitrides.", "warnings": ["CdZnTe₂ is a small ordered cell, which stands for a crystal whose mixed atoms are usually disordered. Its gap and band edges may differ from a random one's by a few tenths of an eV.", "Nothing tests whether the two crystals would react, or whether this interface could be grown. Other faces, endings or oxygen contents can give very different values."], "substrate": {"formula": "CdZnTe2", "space_group": "P-4m2", "lattice_lengths_A": [4.431, 4.431, 6.381], "face": "(112)", "cells_in_the_ending": 1, "outer_planes_before_relaxing": "CdZnTe₂, CdZnTe₂ at 2.3 Å", "hse06_gap_eV": 1.53, "r2scan_rvv10_gap_without_spin_orbit_coupling_eV": 1.36, "spin_orbit_coupling_included": true, "bare_ionisation_energy_eV": 5.37, "bare_electron_affinity_eV": 3.84}, "film": {"formula": "Ni3Ge", "space_group": "Pm-3m", "lattice_lengths_A": [3.523, 3.523, 3.523], "face": "(110)", "cells_in_the_ending": 1, "outer_planes_before_relaxing": "Ni₂, NiGe at 1.2 Å, Ni₂ at 2.5 Å", "note": "The lattice lengths are the unstrained crystal's, and the bare levels the strained film's.", "bare_work_function_eV": 4.15}, "fit": "3 cells of Ni₃Ge(110) on 1 of CdZnTe₂(112), with [1-11] along [1-10], in 56.0 Å² and 100 atoms; the film is strained by +3.6% and +2.7% in the plane and −1.8% along its normal", "values": {"electron_barrier_eV": 0.6, "hole_barrier_eV": 0.93, "work_of_separation_J_per_m2": 2.0, "shortest_distance_across_A": 2.42, "interface_dipole_eV": -0.29}, "standard_errors": {}, "definitions": {"electron_barrier_eV": "The substrate's conduction edge less the Fermi level.", "hole_barrier_eV": "The Fermi level less the substrate's valence edge.", "work_of_separation_J_per_m2": "The energy to part the interface into two relaxed slabs, with the film still strained.", "shortest_distance_across_A": "The shortest distance between an atom of the substrate and one of the film.", "interface_dipole_eV": "How far joining raises the film's levels against the substrate's, from where a common vacuum level puts them."}, "search": ["the learned potential PET-MAD, with D3's dispersion, relaxed 32 placings of 2 pairs of endings, and has a work of separation of 2.09 J/m² for this one", "CdZnTe₂ ends, before relaxing and in one cell of its face, in CdZnTe₂, CdZnTe₂ at 2.3 Å", "Ni₃Ge ends, before relaxing and in one cell of its face, in Ni₂, NiGe at 1.2 Å, Ni₂ at 2.5 Å", "CdZnTe₂'s indices are on its ordered cell's axes, and its (112) is the (110) face of its parent zincblende"], "other_endings": ["in the same DFT with Ni₃Ge ending in NiGe, Ni₂ at 1.2 Å, NiGe at 2.5 Å, which ranks 0.94 J/m² behind: electron barrier 0.40 eV, hole barrier 1.13 eV, dipole +0.55 eV and work of separation 1.05 J/m² (its joined cell's furthest atom, of Cd, moved 1.30 Å; less sure, for a rearranged joined cell)"], "bonding": "shortest distance across 2.42 Å (Ni–Zn, the film's atom first); contacts within 1.17 times their covalent radii and 0.7 Å of both atoms' shortest: Ni–Zn 8.9 per nm² at 2.42–2.60 Å, Ni–Te 16.1 per nm² at 2.56–2.75 Å, Ni–Cd 7.1 per nm² at 2.61–2.96 Å, Ge–Cd 1.8 per nm² at 2.76 Å, Ge–Te 1.8 per nm² at 2.95 Å", "structure": {"cell_A": [[6.266, 0.0, 0.0], [0.0, 8.943, 0.0], [0.0, 0.0, 46.08]], "symbols": "Te Cd Zn Te Te Cd Zn Te Te Cd Zn Te Te Cd Zn Te Te Cd Zn Te Te Cd Zn Te Te Cd Zn Te Te Cd Zn Te Te Cd Zn Te Te Cd Zn Te Ni Ge Ni Ni Ni Ge Ni Ni Ni Ge Ni Ni Ni Ge Ni Ni Ni Ge Ni Ni Ni Ge Ni Ni Ni Ge Ni Ni Ni Ge Ni Ni Ni Ge Ni Ni Ni Ge Ni Ni Ni Ge Ni Ni Ni Ge Ni Ni Ni Ge Ni Ni Ni Ge Ni Ni Ni Ge Ni Ni", "substrate_atoms": 40, "positions_from_the_learned_potential_A": [[1.54, 8.49, 6.6], [2.68, 1.92, 7.41], [2.69, 6.33, 7.45], [1.32, 4.25, 6.76], [4.73, 6.3, 9.04], [0.09, 8.62, 9.0], [0.02, 4.15, 9.04], [4.75, 2.0, 9.24], [1.56, 4.1, 11.23], [3.13, 6.42, 11.34], [3.13, 1.95, 11.34], [1.57, 8.75, 11.43], [4.7, 1.9, 13.48], [0.0, 4.23, 13.58], [0.0, 8.7, 13.58], [4.7, 6.56, 13.67], [1.57, 8.65, 15.72], [3.13, 2.03, 15.81], [3.13, 6.5, 15.81], [1.57, 4.36, 15.9], [4.7, 6.45, 17.95], [0.0, 8.78, 18.05], [0.0, 4.31, 18.05], [4.7, 2.17, 18.14], [1.57, 4.26, 20.19], [3.13, 6.59, 20.28], [3.13, 2.11, 20.28], [1.57, 8.92, 20.38], [4.7, 2.07, 22.43], [0.07, 4.35, 22.55], [6.2, 8.85, 22.45], [4.73, 6.66, 22.59], [1.56, 8.74, 24.55], [3.09, 2.16, 24.7], [3.1, 6.6, 24.62], [1.55, 4.49, 24.95], [4.32, 6.51, 27.04], [0.76, 0.12, 27.15], [0.56, 4.79, 27.45], [4.47, 1.96, 27.22], [4.56, 1.87, 39.43], [0.39, 0.38, 39.48], [2.45, 1.14, 38.43], [0.41, 2.6, 38.43], [0.39, 0.38, 37.11], [4.57, 1.86, 37.11], [0.39, 2.61, 35.95], [2.48, 1.12, 35.95], [4.57, 1.86, 34.71], [0.39, 0.37, 34.71], [2.47, 1.13, 33.53], [0.4, 2.62, 33.5], [0.38, 0.37, 32.29], [4.57, 1.87, 32.29], [0.43, 2.59, 31.07], [2.48, 1.11, 31.12], [4.58, 1.87, 29.93], [0.39, 0.36, 29.86], [2.52, 1.26, 28.74], [0.33, 2.58, 28.64], [0.39, 4.85, 39.43], [2.47, 3.36, 39.48], [4.54, 4.12, 38.43], [2.5, 5.58, 38.43], [2.48, 3.36, 37.11], [0.39, 4.85, 37.11], [2.48, 5.59, 35.95], [4.57, 4.1, 35.95], [0.39, 4.85, 34.71], [2.48, 3.36, 34.71], [4.56, 4.09, 33.5], [2.48, 5.58, 33.52], [2.49, 3.36, 32.25], [0.39, 4.83, 32.29], [2.48, 5.62, 31.11], [4.57, 4.11, 31.05], [0.46, 4.81, 29.88], [2.47, 3.44, 29.75], [4.61, 4.21, 28.57], [2.53, 5.71, 28.68], [2.48, 7.83, 39.43], [4.56, 6.34, 39.48], [0.36, 7.1, 38.43], [4.59, 8.56, 38.43], [4.57, 6.34, 37.11], [2.48, 7.83, 37.11], [4.57, 8.57, 35.95], [0.39, 7.08, 35.95], [2.48, 7.83, 34.71], [4.57, 6.34, 34.71], [0.4, 7.08, 33.51], [4.56, 8.59, 33.49], [4.57, 6.34, 32.34], [2.48, 7.84, 32.27], [4.55, 8.54, 31.03], [0.4, 7.07, 31.08], [2.39, 7.88, 29.8], [4.55, 6.33, 29.99], [0.2, 6.95, 28.66], [4.54, 8.62, 28.56]], "relaxed_positions_A": [[1.54, 8.49, 6.6], [2.68, 1.92, 7.41], [2.69, 6.33, 7.45], [1.32, 4.25, 6.76], [4.73, 6.3, 9.04], [0.09, 8.62, 9.0], [0.02, 4.15, 9.04], [4.75, 2.0, 9.24], [1.56, 4.1, 11.23], [3.13, 6.42, 11.34], [3.13, 1.95, 11.34], [1.57, 8.75, 11.43], [4.7, 1.9, 13.48], [0.0, 4.23, 13.58], [0.0, 8.7, 13.58], [4.7, 6.56, 13.67], [1.57, 8.65, 15.72], [3.13, 2.03, 15.81], [3.13, 6.5, 15.81], [1.57, 4.36, 15.9], [4.7, 6.45, 17.95], [0.0, 8.78, 18.05], [0.0, 4.31, 18.05], [4.7, 2.17, 18.14], [1.57, 4.26, 20.19], [3.13, 6.59, 20.28], [3.13, 2.11, 20.28], [1.57, 8.92, 20.38], [4.7, 2.06, 22.42], [0.07, 4.34, 22.56], [6.2, 8.84, 22.46], [4.74, 6.65, 22.58], [1.56, 8.72, 24.54], [3.09, 2.14, 24.71], [3.11, 6.58, 24.63], [1.56, 4.47, 24.94], [4.36, 6.47, 27.06], [0.78, 0.15, 27.16], [0.63, 4.77, 27.46], [4.45, 1.94, 27.25], [4.56, 1.88, 39.45], [0.38, 0.39, 39.51], [2.45, 1.15, 38.46], [0.4, 2.61, 38.46], [0.38, 0.39, 37.14], [4.56, 1.88, 37.14], [0.38, 2.62, 35.98], [2.47, 1.13, 35.98], [4.56, 1.88, 34.74], [0.38, 0.39, 34.74], [2.46, 1.14, 33.56], [0.39, 2.63, 33.53], [0.37, 0.38, 32.32], [4.56, 1.89, 32.31], [0.42, 2.6, 31.09], [2.47, 1.13, 31.15], [4.56, 1.88, 29.95], [0.38, 0.36, 29.88], [2.52, 1.23, 28.78], [0.32, 2.57, 28.66], [0.38, 4.86, 39.45], [2.47, 3.37, 39.51], [4.53, 4.13, 38.46], [2.49, 5.59, 38.46], [2.47, 3.37, 37.14], [0.38, 4.86, 37.14], [2.47, 5.6, 35.98], [4.56, 4.11, 35.98], [0.38, 4.86, 34.74], [2.47, 3.37, 34.74], [4.56, 4.1, 33.52], [2.47, 5.59, 33.56], [2.48, 3.38, 32.28], [0.38, 4.84, 32.3], [2.47, 5.63, 31.15], [4.55, 4.13, 31.06], [0.45, 4.82, 29.88], [2.46, 3.45, 29.71], [4.62, 4.19, 28.58], [2.55, 5.73, 28.72], [2.47, 7.84, 39.45], [4.56, 6.35, 39.51], [0.36, 7.11, 38.46], [4.58, 8.57, 38.46], [4.56, 6.35, 37.14], [2.47, 7.84, 37.14], [4.56, 8.58, 35.98], [0.38, 7.09, 35.98], [2.47, 7.84, 34.74], [4.56, 6.35, 34.74], [0.39, 7.09, 33.54], [4.55, 8.6, 33.52], [4.56, 6.35, 32.37], [2.47, 7.85, 32.28], [4.55, 8.56, 31.06], [0.38, 7.07, 31.11], [2.38, 7.89, 29.83], [4.54, 6.35, 30.0], [0.21, 6.97, 28.67], [4.5, 8.59, 28.59]], "largest_force_eV_per_A": 0.012}, "run_times": ["structure search with the learned potential PET-MAD and D3 (100 atoms): 285 s on 16 vCPUs (AMD EPYC).", "r²SCAN+rVV10 potentials and edges of a bulk crystal in our DFT code (4 atoms): 5 s on 16 vCPUs (AMD EPYC).", "HSE06 band edges of a bulk crystal in our DFT code (4 atoms): 8 s on 16 vCPUs (AMD EPYC).", "r²SCAN+rVV10 relaxation of a slab in our DFT code, 5 runs (40 to 100 atoms): 30 to 399 s each on 16 vCPUs (AMD EPYC, Intel Xeon).", "r²SCAN+rVV10 single point of a slab in our DFT code, 5 runs (40 to 100 atoms): 63 to 373 s each on 16 vCPUs (AMD EPYC, Intel Xeon)."]}